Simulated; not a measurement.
{"step": "the O vacancy + H₂ → 2 H on its cations", "site": "a vacancy of O", "place": "5.9 Å into the orthorhombic Hf₀.₅Zr₀.₅O₂ from interface 1, orthorhombic Hf₀.₅Zr₀.₅O₂(100) under amorphous SiO₂", "stack": "orthorhombic Hf₀.₅Zr₀.₅O₂(100) on amorphous SiO₂", "series": ["the reactions of one O vacancy (at O57, a vacancy of O) in a stack of orthorhombic Hf₀.₅Zr₀.₅O₂(100) on amorphous SiO₂, by the reagent", "the step the O vacancy + H₂ → 2 H on its cations, at the O vacancy of orthorhombic Hf₀.₅Zr₀.₅O₂ in a stack of orthorhombic Hf₀.₅Zr₀.₅O₂(100) on amorphous SiO₂, by its depth at interface 1, orthorhombic Hf₀.₅Zr₀.₅O₂(100) under amorphous SiO₂", "the O vacancy + H₂ → 2 H on its cations, at the vacancy that O57 leaves in a stack of orthorhombic HfO₂(100) on amorphous SiO₂, and in stacks of the same bonding, by the share of Zr among Hf and Zr"], "model": "The clean cell has 261 atoms and is 11.3 × 11.3 Å in the plane. It repeats 13 Å of orthorhombic Hf₀.₅Zr₀.₅O₂ and 13 Å of amorphous SiO₂, with no vacuum. The periodic stack has 13 Å of orthorhombic Hf₀.₅Zr₀.₅O₂(100), at its own lattice, and 13 Å of amorphous SiO₂, with two abrupt interfaces and no hydrogen. The crystal's longest axis is normal to the interfaces, so it is polarised along them, and not across them. The glass was melted and quenched between the crystal's faces, with springs to keep the crystal whole, on the learned potential NEP89, and then annealed on the learned potential PET-MAD, while a restraint kept the layers from polarising along the normal. This one was chosen from 8 that r²SCAN relaxed, by their energies, gaps, built-in fields and odd coordinations. It was made with Hf, of which Zr then replaced half, in an ordered pattern. r²SCAN aged it by keeping whichever of 252 local disturbances lowered it, and relaxed its atoms and its period. It is one model of many possible local structures.", "method": "Plane-wave PAW DFT, with waves that fade out about a cutoff of 510 eV and end at 561, the one k-point (¼, ¼, ¼) and 0.01 eV of Gaussian smearing. A model of springs sketched routes for this step, with its possible partners and the sides from which they meet. PET-MAD and another learned potential followed those, and proposed 1 route. The meta-GGA r²SCAN took a single point at each one's top, and relaxed the ends of each, with all atoms free in a fixed lattice.", "no_result": "No barrier could be calculated, as no route that was tried had both two stable ends and a converged band.", "each_route_in_r²SCAN": ["Its start relaxed to the end's bonds, or most of the way."], "what_one_route's_ends_relaxed_to_in_r²SCAN": {"start": [{"atom": "H262", "bonds_angstrom": {"Zr23": 1.947, "Zr32": 2.346}, "bond_angles_degrees": [115.0]}, {"atom": "H263", "bonds_angstrom": {"Hf28": 2.074, "Zr32": 2.089, "Zr23": 2.24}, "bond_angles_degrees": [103.5, 110.3, 113.8]}, {"atom": "Zr23", "bonds_angstrom": {"H262": 1.947, "O70": 2.125, "O86": 2.135, "O62": 2.156, "O52": 2.157, "O76": 2.214, "H263": 2.24, "O73": 2.465}}, {"atom": "Hf27", "bonds_angstrom": {"O54": 2.013, "O67": 2.057, "O78": 2.088, "O69": 2.123, "O77": 2.188, "O81": 2.191}}, {"atom": "Zr32", "bonds_angstrom": {"O94": 2.017, "H263": 2.089, "O107": 2.143, "O77": 2.15, "O90": 2.169, "O66": 2.272, "O120": 2.287, "H262": 2.346}}], "end": [{"atom": "H262", "bonds_angstrom": {"Hf27": 1.959, "Zr23": 1.993}, "bond_angles_degrees": [145.5]}, {"atom": "H263", "bonds_angstrom": {"Zr32": 2.067, "Zr23": 2.081, "Hf28": 2.21}, "bond_angles_degrees": [100.8, 112.6, 125.3]}, {"atom": "Zr23", "bonds_angstrom": {"H262": 1.993, "H263": 2.081, "O70": 2.138, "O86": 2.152, "O62": 2.176, "O52": 2.187, "O76": 2.222, "O73": 2.353}}, {"atom": "Hf27", "bonds_angstrom": {"H262": 1.959, "O54": 2.017, "O67": 2.099, "O69": 2.135, "O81": 2.16, "O78": 2.163, "O77": 2.212}}, {"atom": "Zr32", "bonds_angstrom": {"O94": 1.994, "H263": 2.067, "O107": 2.095, "O77": 2.143, "O90": 2.22, "O66": 2.237, "O120": 2.251}}]}, "run_times": ["r²SCAN relaxation (261 atoms): 148 s on 16 vCPUs (AMD EPYC).", "r²SCAN single point with a search for lower states in the DFT code (261 atoms): 239 s on 16 vCPUs (AMD EPYC).", "sketches of the reaction's routes from a model of springs: 5 s on 2 vCPUs (AMD EPYC).", "searches for saddles and their ends with a learned potential, and not DFT (262 atoms): 10 s on one shared H100.", "search of the reaction's routes with the learned potential PET-MAD (262 atoms): 1,321 s on 16 vCPUs (AMD EPYC).", "r²SCAN single point (262 atoms): 81 s on 16 vCPUs (Intel Xeon).", "r²SCAN relaxation of a reaction's end in the DFT code, 3 runs (262 atoms): 286 to 659 s each on 16 vCPUs (Intel Xeon, Intel Xeon Platinum 8488C)."]}